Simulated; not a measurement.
{"formula": "BeSnN2", "space_group": "Pna2_1", "property": "infrared spectrum", "method": {"name": "r²SCAN, from the harmonic vibrations at Γ and the Born charges", "program": "dft", "known_error": "In our tests of r²SCAN on 200 measured infrared and Raman lines of 41 crystals, half of the frequencies were within 1.6% and nine in ten within 7%, soft ones worst, but no intensity was compared with a measurement."}, "notes": ["By symmetry, the optical modes are 12A2, seen in Raman spectra alone; and 11A1 + 11B1 + 11B2, seen in both Raman and infrared spectra.", "Only a few kinds of bond are examined in naming a mode's motion, so it may also stretch others.", "The lines are at their harmonic, transverse frequencies. Stability away from Γ wasn't calculated. Intensities are areas, averaged over directions and for a mole of the formula as it's written. A relative one has the largest as 100, and is null where symmetry forbids the line. Brackets give the direction of the field that is absorbed. Only the main shares of the kinetic energy are given.", "The values leave out spin–orbit coupling.", "The remaining notes are on the crystal's structure and ground state.", "The gap in r²SCAN is typically 20 to 30% too narrow, by our tests."], "structure": {"cell": {"a": 5.502, "b": 6.236, "c": 5.101}, "sites": [["Be", "4a", 0.0747, 0.1244, 0], ["Sn", "4a", 0.1036, 0.6223, 0.0032], ["N", "4a", 0.0527, 0.1014, 0.6532], ["N", "4a", 0.1032, 0.6472, 0.5959]], "relaxed_in": "r²SCAN", "starting_structure": "a guess, made by putting other elements into another crystal's structure, and relaxing or resizing it with learned potentials"}, "values": {"infrared_active_lines": 33, "strongest_line_cm-1": 690, "its_intensity_km_per_mol": 882, "total_intensity_km_per_mol": 4228, "highest_polar_longitudinal_frequency_cm-1": 831, "lines": [{"frequency_cm-1": 118, "symmetry": "A1 (∥ c)", "relative_intensity": 0, "raman_active": true, "kinetic_energy": "Sn 92%"}, {"frequency_cm-1": 132, "symmetry": "A2", "relative_intensity": null, "raman_active": true, "kinetic_energy": "Sn 94%"}, {"frequency_cm-1": 134, "symmetry": "B1 (∥ a)", "relative_intensity": 0, "raman_active": true, "kinetic_energy": "Sn 86%"}, {"frequency_cm-1": 138, "symmetry": "A2", "relative_intensity": null, "raman_active": true, "kinetic_energy": "Sn 88%"}, {"frequency_cm-1": 176, "symmetry": "A1 (∥ c)", "relative_intensity": 0, "raman_active": true, "kinetic_energy": "Sn 92%"}, {"frequency_cm-1": 194, "symmetry": "B1 (∥ a)", "relative_intensity": 0, "raman_active": true, "kinetic_energy": "Sn 90%"}, {"frequency_cm-1": 198, "symmetry": "B2 (∥ b)", "relative_intensity": 0, "raman_active": true, "kinetic_energy": "Sn 93%"}, {"frequency_cm-1": 204, "symmetry": "B2 (∥ b)", "relative_intensity": 0, "raman_active": true, "kinetic_energy": "Sn 93%"}, {"frequency_cm-1": 227, "symmetry": "A2", "relative_intensity": null, "raman_active": true, "kinetic_energy": "Sn 92%"}, {"frequency_cm-1": 358, "symmetry": "B1 (∥ a)", "relative_intensity": 23, "raman_active": true, "kinetic_energy": "N 54%, Be 27%, Sn 20%"}, {"frequency_cm-1": 361, "symmetry": "A1 (∥ c)", "relative_intensity": 34, "raman_active": true, "kinetic_energy": "N 55%, Be 24%, Sn 21%"}, {"frequency_cm-1": 382, "symmetry": "A1 (∥ c)", "relative_intensity": 0, "raman_active": true, "kinetic_energy": "N 74%, Be 23%"}, {"frequency_cm-1": 393, "symmetry": "B2 (∥ b)", "relative_intensity": 28, "raman_active": true, "kinetic_energy": "N 60%, Sn 22%, Be 18%"}, {"frequency_cm-1": 403, "symmetry": "A2", "relative_intensity": null, "raman_active": true, "kinetic_energy": "N 66%, Be 32%"}, {"frequency_cm-1": 432, "symmetry": "A2", "relative_intensity": null, "raman_active": true, "kinetic_energy": "N 71%, Be 23%"}, {"frequency_cm-1": 446, "symmetry": "B1 (∥ a)", "relative_intensity": 0, "raman_active": true, "kinetic_energy": "N 68%, Be 25%"}, {"frequency_cm-1": 493, "symmetry": "B2 (∥ b)", "relative_intensity": 0, "raman_active": true, "kinetic_energy": "Be 71%, N 27%", "motion": "stretches Be–N"}, {"frequency_cm-1": 534, "symmetry": "B1 (∥ a)", "relative_intensity": 50, "raman_active": true, "kinetic_energy": "Be 51%, N 47%", "motion": "stretches Be–N"}, {"frequency_cm-1": 535, "symmetry": "A1 (∥ c)", "relative_intensity": 2, "raman_active": true, "kinetic_energy": "Be 74%, N 26%", "motion": "stretches Be–N"}, {"frequency_cm-1": 545, "symmetry": "A2", "relative_intensity": null, "raman_active": true, "kinetic_energy": "N 81%, Be 16%", "motion": "stretches Be–N"}, {"frequency_cm-1": 545, "symmetry": "B2 (∥ b)", "relative_intensity": 0, "raman_active": true, "kinetic_energy": "N 85%"}, {"frequency_cm-1": 556, "symmetry": "B1 (∥ a)", "relative_intensity": 5, "raman_active": true, "kinetic_energy": "N 65%, Be 26%"}, {"frequency_cm-1": 560, "symmetry": "A1 (∥ c)", "relative_intensity": 2, "raman_active": true, "kinetic_energy": "N 88%"}, {"frequency_cm-1": 569, "symmetry": "A2", "relative_intensity": null, "raman_active": true, "kinetic_energy": "Be 51%, N 47%"}, {"frequency_cm-1": 579, "symmetry": "B1 (∥ a)", "relative_intensity": 1, "raman_active": true, "kinetic_energy": "N 80%"}, {"frequency_cm-1": 586, "symmetry": "B2 (∥ b)", "relative_intensity": 0, "raman_active": true, "kinetic_energy": "Be 74%, N 26%", "motion": "stretches Be–N"}, {"frequency_cm-1": 590, "symmetry": "A1 (∥ c)", "relative_intensity": 2, "raman_active": true, "kinetic_energy": "N 74%, Be 25%"}, {"frequency_cm-1": 600, "symmetry": "A2", "relative_intensity": null, "raman_active": true, "kinetic_energy": "N 74%, Be 21%"}, {"frequency_cm-1": 606, "symmetry": "A2", "relative_intensity": null, "raman_active": true, "kinetic_energy": "N 56%, Be 42%", "motion": "stretches Be–N"}, {"frequency_cm-1": 611, "symmetry": "A1 (∥ c)", "relative_intensity": 9, "raman_active": true, "kinetic_energy": "Be 64%, N 35%", "motion": "stretches Be–N"}, {"frequency_cm-1": 612, "symmetry": "B2 (∥ b)", "relative_intensity": 8, "raman_active": true, "kinetic_energy": "N 84%"}, {"frequency_cm-1": 623, "symmetry": "B1 (∥ a)", "relative_intensity": 8, "raman_active": true, "kinetic_energy": "Be 58%, N 41%", "motion": "stretches Be–N"}, {"frequency_cm-1": 627, "symmetry": "A1 (∥ c)", "relative_intensity": 2, "raman_active": true, "kinetic_energy": "N 84%"}, {"frequency_cm-1": 627, "symmetry": "B2 (∥ b)", "relative_intensity": 13, "raman_active": true, "kinetic_energy": "N 80%, Be 18%"}, {"frequency_cm-1": 641, "symmetry": "B2 (∥ b)", "relative_intensity": 0, "raman_active": true, "kinetic_energy": "N 93%"}, {"frequency_cm-1": 648, "symmetry": "A2", "relative_intensity": null, "raman_active": true, "kinetic_energy": "Be 69%, N 31%", "motion": "stretches Be–N"}, {"frequency_cm-1": 649, "symmetry": "A1 (∥ c)", "relative_intensity": 50, "raman_active": true, "kinetic_energy": "N 82%, Be 15%"}, {"frequency_cm-1": 660, "symmetry": "A1 (∥ c)", "relative_intensity": 70, "raman_active": true, "kinetic_energy": "N 49%, Be 49%", "motion": "stretches Be–N"}, {"frequency_cm-1": 672, "symmetry": "B1 (∥ a)", "relative_intensity": 48, "raman_active": true, "kinetic_energy": "N 86%"}, {"frequency_cm-1": 681, "symmetry": "A2", "relative_intensity": null, "raman_active": true, "kinetic_energy": "N 87%"}, {"frequency_cm-1": 686, "symmetry": "B1 (∥ a)", "relative_intensity": 16, "raman_active": true, "kinetic_energy": "N 76%, Be 23%"}, {"frequency_cm-1": 690, "symmetry": "B2 (∥ b)", "relative_intensity": 100, "raman_active": true, "kinetic_energy": "Be 59%, N 41%", "motion": "stretches Be–N"}, {"frequency_cm-1": 713, "symmetry": "A2", "relative_intensity": null, "raman_active": true, "kinetic_energy": "N 66%, Be 32%"}, {"frequency_cm-1": 727, "symmetry": "B2 (∥ b)", "relative_intensity": 0, "raman_active": true, "kinetic_energy": "N 75%, Be 24%"}, {"frequency_cm-1": 747, "symmetry": "B1 (∥ a)", "relative_intensity": 4, "raman_active": true, "kinetic_energy": "Be 51%, N 48%", "motion": "stretches Be–N"}]}, "ground_state": {"method": "r²SCAN", "program": "dft", "energy_above_hull_meV_per_atom": 57, "magnetic_order": "none"}, "notes_on_the_results": {"notes": ["The Born charges, as means over directions and each element's atoms, are 1.80 for Be, 3.41 for Sn and −2.60 for N."]}, "run_times": {"this_property": ["r²SCAN DFPT Γ-point phonons, permittivity and Born charges with their ground state (16 atoms, 96 k-points, further k-points of its own for the field's response): 50 s on 16 vCPUs (AMD EPYC)."]}}